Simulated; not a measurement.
{"formula": "YMn2Al9", "space_group": "P6/mmm", "property": "magnetic ground state among collinear orders", "method": {"name": "r²SCAN", "program": "dft", "known_error": "On metals of V to Ni other than oxides and halides in our tests, it told rightly whether a magnet has a net moment or is an antiferromagnet in 82 of 96, made strong magnets' net moments 14% too large on average, and gave moments to 13 of 22 that have no magnetic order. Its competing phases and elements may have used any of our builds. Put on one zero, their energies agreed within 0.13 meV per atom in nine of ten, but about one magnetic run in fifty ended in another state."}, "notes": ["The moments are spins alone, and a site's is that within a sphere whose radius is about 0.4 of its atom's shortest bond.", "A label such as Al1 counts that element's sites, in the structure's order.", "Moments that are too large can reverse the polarisation's sign, as they do in iron.", "In our tests r²SCAN made most magnetic metals' net moments too large, a few by over half. A weak moment can be several times too large, and even a large one may not be real."], "caution": "Some of these results are doubtful; see the notes after them.", "structure": {"cell": {"a": 8.657, "c": 3.021}, "sites": [["Y", "1a", 0, 0, 0], ["Mn", "2c", "1/3", "2/3", 0], ["Al", "3f", 0.5, 0, 0], ["Al", "6m", 0.1883, 0.3766, 0.5]], "relaxed_in": "r²SCAN", "starting_structure": "a guess, made by putting other elements into a structure that a learned potential had relaxed, and scaling its cell"}, "values": {"magnetic_order": "ferrimagnetic", "kind_of_order_is_decided_in_this_method": false, "net_moment_μB_per_formula_unit": 0.33, "magnetisation_T": 0.02, "site_moments_μB": {"Y": 0.17, "Mn": [2.52, -2.49], "Al1": [0.05, -0.05, 0.0], "Al2": [0.05, -0.05]}, "spin_polarisation_at_fermi_level_percent": -7, "list_of_orders": [{"order": "the ground state's order (spins opposed in none of the Mn–Mn pairs at 3.00 Å and 1/3 at 5.00 Å)", "energy_meV_per_magnetic_atom": -17.8}, {"order": "parallel spins", "energy_meV_per_magnetic_atom": 0}, {"order": "spins opposed in none of the Mn–Mn pairs at 3.00 Å and 2/3 at 5.00 Å", "energy_meV_per_magnetic_atom": 2.6}, {"order": "spins opposed in half of the Mn–Mn pairs at 3.00 Å and all at 5.00 Å", "energy_meV_per_magnetic_atom": 17.3}, {"order": "spins opposed in all of the Mn–Mn pairs at 3.00 Å and 1/3 at 5.00 Å", "energy_meV_per_magnetic_atom": 73}]}, "ground_state": {"method": "r²SCAN", "program": "dft", "energy_above_hull_meV_per_atom": 125}, "notes_on_the_results": {"notes": ["By their coarse meshes of k-points, the list's energies can be several meV off.", "The polarisation is averaged over about 0.1 eV, and is negative since it favours the minority spin.", "The crystal's relaxation moved far from the starting structure.", "The magnetic order is undecided, since the runs disagree on how the lowest states rank. One of them has opposed spins and no net moment, and the values are for another. Spins are parallel out to 3.02 Å, and opposed in 1/3 of the Mn–Mn pairs at 5.00 Å and in 1/3 at 5.84 Å.", "This is the lowest state found from 16 collinear starts. The list's distances and energies, per Mn, are from rougher runs with fewer k-points, on the structure relaxed from parallel spins. With the two compared states relaxed and with the full k-points, this state lies 19.0 meV per Mn below parallel spins. The list leaves out further states, from +34 up."]}}